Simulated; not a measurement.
{"formula": "V2S9", "space_group": "C2/c", "property": "orbital make-up of the electronic states", "method": {"name": "r²SCAN+rVV10, with Löwdin's projections of the states", "program": "our DFT code", "known_error": "In our tests on 61 crystals, our DFT code and VASP agreed within 0.05 eV on a centre and 1 point on a share nine times in ten, but another choice of orbitals often changes a share by 10 to 60% of itself, and typically moves a centre by 0.1 eV, or by 0.3 for an early metal's d and 0.7 for a metal's p."}, "notes": ["Our DFT code projects the states on free atoms' orbitals, made orthogonal by Löwdin's method, and our own script averages over energy, so counts and shares are approximate.", "A shell's centre is the mean energy of the middle 80% of its filled states, over all its element's atoms, and its marks are the means around their 10% and 90% points. Its count includes its share of the bonds, so a formally empty shell has one too.", "Energies are from the valence-band top, and states are counted down to −17 eV. A shell may have gaps between its marks, so its centre is a mean and needn't be a level. Weight in a distant band can pull a mark far out, and the centre too.", "The shares of the highest filled and the lowest empty state are means over any states that are degenerate with them. Those within 0.3 eV can differ, since a flatter band nearby can outweigh that state.", "The rest of the states lies in shells that aren't named, such as most elements' outer s, or in no orbital, as between the atoms. Most metals' empty p shells aren't projected on, so their neighbours' counts and shares take in part of that weight.", "The remaining notes are on the crystal's structure and ground state.", "Without a U, the gap in r²SCAN+rVV10 of a compound with moments on an open d shell can be several times too narrow.", "r²SCAN+rVV10 can choose the wrong magnetic order, or give one to a crystal that really has none."], "structure": {"cell": {"a": 10.148, "b": 11.876, "c": 7.715, "beta": 95.23}, "sites": [["V", "8f", 0.1279, 0.2324, 0.4107], ["S", "4e", 0, 0.0882, 0.25], ["S", "8f", 0.0594, 0.1539, 0.974], ["S", "8f", 0.1014, 0.3028, 0.1028], ["S", "8f", 0.1672, 0.3454, 0.6668], ["S", "8f", 0.2357, 0.411, 0.451]], "relaxed_in": "r²SCAN+rVV10", "starting_structure": "a guess, made by putting other elements into another crystal's structure, and relaxing or resizing it with learned potentials"}, "values": {"filled_shells": {"V 3d": {"electrons_per_atom": 3.9, "centre_eV": -2.14, "lower_mark_eV": -7.0, "upper_mark_eV": -0.1}, "S 3p": {"electrons_per_atom": 4.2, "centre_eV": -3.71, "lower_mark_eV": -7.6, "upper_mark_eV": -1.1}}, "shares_within_0.3_eV_of_the_valence_band_top_percent": {"V 3d": 75, "S 3p": 23, "the rest": 3}, "shares_within_0.3_eV_of_the_conduction_band_bottom_percent": {"S 3p": 58, "V 3d": 34, "the rest": 8}, "shares_of_the_highest_filled_state_percent": {"V 3d": 74, "S 3p": 25, "the rest": 2}, "shares_of_the_lowest_empty_state_percent": {"S 3p": 59, "V 3d": 32, "the rest": 8}}, "ground_state": {"method": "r²SCAN+rVV10", "program": "our DFT code", "energy_above_hull_meV_per_atom": 25, "magnetic_order": "antiferromagnetic"}, "run_times": {"this_property": ["Our DFT code, r²SCAN+rVV10 single point with density of states (44 atoms, 36 k-points, 240-point k-mesh for the density of states, spin-polarised): 3.7 min on 16 vCPUs (AMD EPYC)."]}}